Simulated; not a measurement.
{"series": "Core-level shifts of Li in silicon", "what_changes": "its site, its partner and the charge", "about": "These values are gathered from the members' own records, and the series may have further members that aren't given here. A pair of members is compared in the methods that have both. The methods disagree on it if two put it in opposite orders, each by more than any stated margin, and it's otherwise too close to tell if one is within that margin. Signs are counted likewise. A percentage is null where the mean size is within the margin. Agreement between methods doesn't show that they're right.", "quantities": [{"quantity": "its Li 1s shift, against the line of Li_i(+1) in the same crystal, in eV", "methods_and_checks": ["Each is a ΔSCF shift in VASP, with a whole core hole, on r²SCAN's structure in a cell of 216 sites, and is positive for a higher binding energy. A small v is a vacancy. This method missed its lab check: r²SCAN's shifts of hosts' atoms were a mean 56% off those measured for the same bonds at surfaces, at interfaces and in films, mostly too large at charged defects and too small at neutral ones, and its shifts of guests were 89% off. That of Si–H in silicon had the wrong sign, and no metal's line was checked. With one k-point, atoms that should be alike beside a deep defect in silicon can differ in their places and shifts, and the most shifted of them is the one given. "], "members": [{"member": "Al_Si–Li_i(0)", "note": "The Li has 1 Al at 2.44 Å and 9 Si at 2.48 to 2.78 Å.", "r²SCAN": -0.52, "HSE06": -0.52, "PBEsol": -0.48}, {"member": "Au_Si–Li_i(-2)", "note": "The Li has 1 Au at 2.40 Å and 9 Si at 2.48 to 2.76 Å.", "r²SCAN": -1.81, "HSE06": -1.89, "PBEsol": -1.66}, {"member": "B_Si–Li_i(0)", "note": "The Li has 1 B at 2.20 Å and 9 Si at 2.44 to 2.80 Å.", "r²SCAN": -0.64, "HSE06": -0.66, "PBEsol": -0.59}, {"member": "Ga_Si–Li_i(0)", "note": "The Li has 1 Ga at 2.39 Å and 9 Si at 2.48 to 2.79 Å.", "r²SCAN": -0.51, "HSE06": -0.53, "PBEsol": -0.47}, {"member": "Ge_Si–Li_i(+1)", "note": "The Li has 1 Ge at 2.44 Å and 9 Si at 2.45 to 2.76 Å.", "r²SCAN": 0.04, "HSE06": 0.03, "PBEsol": 0.04}, {"member": "In_Si–Li_i(0)", "note": "The Li has 9 Si at 2.49 to 2.77 Å and 1 In at 2.50 Å.", "r²SCAN": -0.47, "HSE06": -0.49, "PBEsol": -0.44}, {"member": "Li_i–O_i(+1)", "note": "The Li has 1 O at 1.87 Å and 7 Si at 2.49 to 2.84 Å.", "r²SCAN": 0.05, "HSE06": 0.04, "PBEsol": 0.05}, {"member": "Pt_Si–Li_i(+1)", "note": "The Li has 9 Si at 2.44 to 2.73 Å and 1 Pt at 2.55 Å. In the search for starts, another spin was too close to this closed shell to tell which is lower.", "r²SCAN": -0.7, "HSE06": -0.69, "PBEsol": -0.66}, {"member": "Sn_Si–Li_i(+1)", "note": "The Li has 9 Si at 2.45 to 2.77 Å and 1 Sn at 2.78 Å.", "r²SCAN": 0.0, "HSE06": 0.0, "PBEsol": 0.0}, {"member": "Zn_Si–Li_i(-1)", "note": "The Li has 1 Zn at 2.33 Å and 9 Si at 2.50 to 2.82 Å.", "r²SCAN": -1.17, "HSE06": -1.2, "PBEsol": -1.08}], "agreement": {"margin": 0.1, "all methods": {"on_each_member's_sign": {"agree": 7, "disagree": 0, "too_close_to_tell": 3}, "on_each_pair's_order": {"agree": 38, "disagree": 0, "too_close_to_tell": 7}}, "HSE06 against r²SCAN": {"on_each_member's_sign": {"agree": 7, "disagree": 0, "too_close_to_tell": 3}, "on_each_pair's_order": {"agree": 38, "disagree": 0, "too_close_to_tell": 7}, "mean_difference": -0.018, "mean_absolute_difference_as_percent_of_the_mean_size": 3.4, "mean_absolute_difference_in_changes_between_members_as_percent_of_their_mean_size": 4.0}, "PBEsol against r²SCAN": {"on_each_member's_sign": {"agree": 7, "disagree": 0, "too_close_to_tell": 3}, "on_each_pair's_order": {"agree": 38, "disagree": 0, "too_close_to_tell": 7}, "mean_difference": 0.044, "mean_absolute_difference_as_percent_of_the_mean_size": 7.4, "mean_absolute_difference_in_changes_between_members_as_percent_of_their_mean_size": 7.7}}}]}